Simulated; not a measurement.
{"series": "Selective deposition: each precursor on a layer of phenol on amorphous Si₃N₄ with 4.3 NH₂ and 4.3 NH per nm²", "what_changes": "the precursor", "about": "These values are gathered from the members' own records, and the series may have further members that aren't given here. A pair of members is compared in the methods that have both. The methods disagree on it if two put it in opposite orders, each by more than any stated margin, and it's otherwise too close to tell if one is within that margin. Signs are counted likewise. A percentage is null where the mean size is within the margin. Agreement between methods doesn't show that they're right.", "quantities": [{"quantity": "the whole precursor's adsorption energy on the full layer, in eV", "methods_and_checks": ["Plane-wave PAW DFT on slabs in the DFT code. Learned potentials proposed the structures, r²SCAN+rVV10 converged them, and any other method is a single point on those. Energies have no zero-point terms. Each member has the fastest of its searched reactions, by transition-state theory at 250 °C and 10 Pa, so the sort can change along the series. A product can fall back until its by-product leaves, or until a further step uses it up, which is assumed to take a second. An H atom that splits off an arriving molecule on a metal is assumed not to return. The layer is one packing in a small periodic cell, on an ideal slab, and a missing molecule repeats in every cell. A real layer has a range of gaps, and boundaries and dirt, and can spread aside to make room. A co-reactant can also change it, as by hydrolysing a silane's remaining ligands. So these numbers don't say whether a real film grows. No barrier in a layer has been checked against a measurement. Forty cases on layers were searched again, from another seed and with twice the effort. In r²SCAN+rVV10, 76 bound states moved by 0.06 eV on average (5% of the binding), and three were lower by 0.2 to 0.9 eV. 126 reactions' tops moved by 0.15 eV (13% of their mean distance from the gas's level): 12 were lower by 0.2 to 1.3 eV, and 14 higher by 0.2 to 1.0. So the fastest rate at 250 °C moved over a hundredfold on 17 of 75 faces. Both searches share their potentials and their rules for sites, and can miss the same path. These are calculated steps on ideal slabs, and no forecast of whether or where a film grows, even where the methods agree. A rule that we built on such steps called 22 of 50 published cases of selective deposition rightly (44%), where always saying “no selectivity” gets 25."], "members": [{"member": "Hf(NMe₂)₄ [tetrakis(dimethylamido)hafnium]", "r²SCAN+rVV10": -1.13, "rev-vdW-DF2": -0.99, "optB88-vdW": -1.41, "HSE06-D3(BJ)": -1.24, "ωB97M-V": -1.24}, {"member": "HfCl₄ [hafnium tetrachloride]", "r²SCAN+rVV10": -1.96, "rev-vdW-DF2": -1.7, "optB88-vdW": -1.95, "HSE06-D3(BJ)": -2.23, "ωB97M-V": -2.1}, {"member": "MoCl₅ [molybdenum pentachloride]", "r²SCAN+rVV10": -1.58, "rev-vdW-DF2": -1.4, "optB88-vdW": -1.7, "HSE06-D3(BJ)": -1.73}, {"member": "MoO₂Cl₂ [dichlorodioxomolybdenum]", "r²SCAN+rVV10": -1.35, "rev-vdW-DF2": -1.19, "optB88-vdW": -1.4, "HSE06-D3(BJ)": -1.54}, {"member": "Ru(EtCp)₂ [bis(ethylcyclopentadienyl)ruthenium]", "r²SCAN+rVV10": -1.07, "rev-vdW-DF2": -0.95, "optB88-vdW": -1.32, "HSE06-D3(BJ)": -1.2, "ωB97M-V": -1.21}]}, {"quantity": "the energy of the fastest reaction's top on the full layer, from the reactants, in eV", "methods_and_checks": ["Plane-wave PAW DFT on slabs in the DFT code. Learned potentials proposed the structures, r²SCAN+rVV10 converged them, and any other method is a single point on those. Energies have no zero-point terms. Each member has the fastest of its searched reactions, by transition-state theory at 250 °C and 10 Pa, so the sort can change along the series. A product can fall back until its by-product leaves, or until a further step uses it up, which is assumed to take a second. An H atom that splits off an arriving molecule on a metal is assumed not to return. The layer is one packing in a small periodic cell, on an ideal slab, and a missing molecule repeats in every cell. A real layer has a range of gaps, and boundaries and dirt, and can spread aside to make room. A co-reactant can also change it, as by hydrolysing a silane's remaining ligands. So these numbers don't say whether a real film grows. No barrier in a layer has been checked against a measurement. Forty cases on layers were searched again, from another seed and with twice the effort. In r²SCAN+rVV10, 76 bound states moved by 0.06 eV on average (5% of the binding), and three were lower by 0.2 to 0.9 eV. 126 reactions' tops moved by 0.15 eV (13% of their mean distance from the gas's level): 12 were lower by 0.2 to 1.3 eV, and 14 higher by 0.2 to 1.0. So the fastest rate at 250 °C moved over a hundredfold on 17 of 75 faces. Both searches share their potentials and their rules for sites, and can miss the same path. These are calculated steps on ideal slabs, and no forecast of whether or where a film grows, even where the methods agree. A rule that we built on such steps called 22 of 50 published cases of selective deposition rightly (44%), where always saying “no selectivity” gets 25."], "members": [{"member": "Hf(NMe₂)₄ [tetrakis(dimethylamido)hafnium]", "note": "N–H* + Hf(NMe₂)₄ → N–Hf(NMe₂)₃* + HNMe₂.", "r²SCAN+rVV10": -0.26, "rev-vdW-DF2": -0.04, "optB88-vdW": -0.46, "HSE06-D3(BJ)": -0.32, "ωB97M-V": -0.26}, {"member": "HfCl₄ [hafnium tetrachloride]", "note": "N–H* + HfCl₄ → N–HfCl₃* + HCl.", "r²SCAN+rVV10": -1.31, "rev-vdW-DF2": -1.1, "optB88-vdW": -1.36, "HSE06-D3(BJ)": -1.62, "ωB97M-V": -1.54}, {"member": "MoCl₅ [molybdenum pentachloride]", "note": "N–H* + MoCl₅ → N–MoCl₄* + HCl.", "r²SCAN+rVV10": -0.56, "rev-vdW-DF2": -0.44, "optB88-vdW": -0.68, "HSE06-D3(BJ)": -0.89}, {"member": "MoO₂Cl₂ [dichlorodioxomolybdenum]", "note": "N–H* + MoO₂Cl₂ → N–MoO₂Cl* + HCl.", "r²SCAN+rVV10": -0.1, "rev-vdW-DF2": 0.02, "optB88-vdW": -0.15, "HSE06-D3(BJ)": -0.3}, {"member": "Ru(EtCp)₂ [bis(ethylcyclopentadienyl)ruthenium]", "note": "N–H* + Ru(EtCp)₂ → N–Ru(EtCp)* + EtCpH.", "r²SCAN+rVV10": 1.7, "rev-vdW-DF2": 1.74, "optB88-vdW": 1.3, "HSE06-D3(BJ)": 1.79, "ωB97M-V": 2.08}]}, {"quantity": "the whole precursor's adsorption energy on the layer with one molecule missing, in eV", "methods_and_checks": ["Plane-wave PAW DFT on slabs in the DFT code. Learned potentials proposed the structures, r²SCAN+rVV10 converged them, and any other method is a single point on those. Energies have no zero-point terms. Each member has the fastest of its searched reactions, by transition-state theory at 250 °C and 10 Pa, so the sort can change along the series. A product can fall back until its by-product leaves, or until a further step uses it up, which is assumed to take a second. An H atom that splits off an arriving molecule on a metal is assumed not to return. The layer is one packing in a small periodic cell, on an ideal slab, and a missing molecule repeats in every cell. A real layer has a range of gaps, and boundaries and dirt, and can spread aside to make room. A co-reactant can also change it, as by hydrolysing a silane's remaining ligands. So these numbers don't say whether a real film grows. No barrier in a layer has been checked against a measurement. Forty cases on layers were searched again, from another seed and with twice the effort. In r²SCAN+rVV10, 76 bound states moved by 0.06 eV on average (5% of the binding), and three were lower by 0.2 to 0.9 eV. 126 reactions' tops moved by 0.15 eV (13% of their mean distance from the gas's level): 12 were lower by 0.2 to 1.3 eV, and 14 higher by 0.2 to 1.0. So the fastest rate at 250 °C moved over a hundredfold on 17 of 75 faces. Both searches share their potentials and their rules for sites, and can miss the same path. These are calculated steps on ideal slabs, and no forecast of whether or where a film grows, even where the methods agree. A rule that we built on such steps called 22 of 50 published cases of selective deposition rightly (44%), where always saying “no selectivity” gets 25."], "members": [{"member": "Hf(NMe₂)₄ [tetrakis(dimethylamido)hafnium]", "r²SCAN+rVV10": -1.13, "rev-vdW-DF2": -0.93, "optB88-vdW": -1.31, "HSE06-D3(BJ)": -1.23, "ωB97M-V": -1.22}, {"member": "HfCl₄ [hafnium tetrachloride]", "r²SCAN+rVV10": -2.0, "rev-vdW-DF2": -1.77, "optB88-vdW": -2.0, "HSE06-D3(BJ)": -2.24, "ωB97M-V": -2.14}, {"member": "MoCl₅ [molybdenum pentachloride]", "r²SCAN+rVV10": -1.56, "rev-vdW-DF2": -1.41, "optB88-vdW": -1.7, "HSE06-D3(BJ)": -1.74}, {"member": "MoO₂Cl₂ [dichlorodioxomolybdenum]", "r²SCAN+rVV10": -1.45, "rev-vdW-DF2": -1.27, "optB88-vdW": -1.48, "HSE06-D3(BJ)": -1.71}, {"member": "Ru(EtCp)₂ [bis(ethylcyclopentadienyl)ruthenium]", "r²SCAN+rVV10": -1.2, "rev-vdW-DF2": -1.11, "optB88-vdW": -1.5, "HSE06-D3(BJ)": -1.36, "ωB97M-V": -1.36}]}, {"quantity": "the energy of the fastest reaction's top on the layer with one molecule missing, from the reactants, in eV", "methods_and_checks": ["Plane-wave PAW DFT on slabs in the DFT code. Learned potentials proposed the structures, r²SCAN+rVV10 converged them, and any other method is a single point on those. Energies have no zero-point terms. Each member has the fastest of its searched reactions, by transition-state theory at 250 °C and 10 Pa, so the sort can change along the series. A product can fall back until its by-product leaves, or until a further step uses it up, which is assumed to take a second. An H atom that splits off an arriving molecule on a metal is assumed not to return. The layer is one packing in a small periodic cell, on an ideal slab, and a missing molecule repeats in every cell. A real layer has a range of gaps, and boundaries and dirt, and can spread aside to make room. A co-reactant can also change it, as by hydrolysing a silane's remaining ligands. So these numbers don't say whether a real film grows. No barrier in a layer has been checked against a measurement. Forty cases on layers were searched again, from another seed and with twice the effort. In r²SCAN+rVV10, 76 bound states moved by 0.06 eV on average (5% of the binding), and three were lower by 0.2 to 0.9 eV. 126 reactions' tops moved by 0.15 eV (13% of their mean distance from the gas's level): 12 were lower by 0.2 to 1.3 eV, and 14 higher by 0.2 to 1.0. So the fastest rate at 250 °C moved over a hundredfold on 17 of 75 faces. Both searches share their potentials and their rules for sites, and can miss the same path. These are calculated steps on ideal slabs, and no forecast of whether or where a film grows, even where the methods agree. A rule that we built on such steps called 22 of 50 published cases of selective deposition rightly (44%), where always saying “no selectivity” gets 25."], "members": [{"member": "Hf(NMe₂)₄ [tetrakis(dimethylamido)hafnium]", "note": "N–H* + Hf(NMe₂)₄ → N–Hf(NMe₂)₃* + HNMe₂.", "r²SCAN+rVV10": -0.76, "rev-vdW-DF2": -0.5, "optB88-vdW": -0.91, "HSE06-D3(BJ)": -0.81, "ωB97M-V": -0.81}, {"member": "HfCl₄ [hafnium tetrachloride]", "note": "N–H* + HfCl₄ → N–HfCl₃* + HCl.", "r²SCAN+rVV10": -1.65, "rev-vdW-DF2": -1.42, "optB88-vdW": -1.64, "HSE06-D3(BJ)": -1.92, "ωB97M-V": -1.83}, {"member": "MoCl₅ [molybdenum pentachloride]", "note": "N–H* + MoCl₅ → N–MoCl₄* + HCl.", "r²SCAN+rVV10": -0.93, "rev-vdW-DF2": -0.81, "optB88-vdW": -1.06, "HSE06-D3(BJ)": -1.18}, {"member": "MoO₂Cl₂ [dichlorodioxomolybdenum]", "note": "N–H* + MoO₂Cl₂ → N–MoO₂Cl* + HCl.", "r²SCAN+rVV10": -0.53, "rev-vdW-DF2": -0.4, "optB88-vdW": -0.61, "HSE06-D3(BJ)": -0.77}, {"member": "Ru(EtCp)₂ [bis(ethylcyclopentadienyl)ruthenium]", "note": "N–H* + Ru(EtCp)₂ → N–Ru(EtCp)* + EtCpH.", "r²SCAN+rVV10": 1.27, "rev-vdW-DF2": 1.27, "optB88-vdW": 0.82, "HSE06-D3(BJ)": 1.27, "ωB97M-V": 1.54}]}]}